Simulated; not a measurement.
{"property": "local vibrational modes of a defect", "host": "β-Si₃N₄", "formula": "Si3N4", "defect": "P on a site of Si paired with a vacancy of Si", "symbol": "P_Si–v_Si", "charge": "-3", "space_group_of_the_host": "P6_3/m", "series": ["Local modes of P on a site of Si paired with another defect, in β-Si₃N₄", "Local modes of P_Si–v_Si in β-Si₃N₄, by charge", "Local modes of P_Si–v_Si(-3) across hosts"], "method": "Every value is calculated by DFT, and not measured, in the plane-wave PAW program VASP 6.6.1, and is in the meta-GGA r²SCAN unless it's under another method's name. The cell has 84 sites, on the lattice of r²SCAN in our DFT code, with one mean-value k-point, a cutoff of 500 eV and the PAW files N_GW_new, P_GW and Si. Its charge has a uniform background, and its forces no correction for that. Each run began with a rough one in PBEsol, from neutral atoms, whose mismatch in charge can set off a BRMIX warning there. The form and spin that it starts from were the lowest at this charge in HSE06, in a search of many sites, shapes and spins in our DFT code, on an earlier build, in which this charge is stable for some Fermi levels. That leaves out states whose carrier spreads into the host's bands. Such a search misses a lower form in about 4% of cases. r²SCAN relaxed that start, and moved the light atom (P#1) by ±0.02 Å along three axes. The other force constants began as the perfect supercell's in r²SCAN, with guessed springs for new bonds. Those that a local mode needs were then calculated, by further moves along it, until at least 95% of it lay along calculated moves. That analysis is by our own code. To compare methods, the screened hybrid HSE06 and the GGAs PBEsol and RPBE were each set to relax the defect in that cell, and to move it there along the highest of those modes, up to three (only the highest of a degenerate set), allowing for a small change in their shape. All keep that one lattice. Each method's own would change its values. There is no dispersion term, spin–orbit coupling, temperature or zero-point expansion of the lattice.", "lab_check": "For modes of heavier atoms, r²SCAN passed a check against 45 measured lines in semiconductors, with none in an oxide. It found no mode for one. Its harmonic values of the rest were 2.0% off on average and 9% at worst, and its changes between defects in one host were 8% off, with the right sign in 269 of the 270 that were over 3%. HSE06 was about 2% off, and PBEsol and RPBE 3 to 4% too low. Over both H and heavier atoms, 45 isotope shifts were 4.6% off. Most of the measured lines were read in abstracts, reviews and tables, and no mode in a gap of the host's bands was among them.", "known_error": "In 95 defects in oxides, nitrides and other crystals with wide gaps, a cell of about twice this size changed local modes by 0.5% on average and 2.6% at most, but for one that relaxed otherwise. A 2×2×2 k-mesh changed those of about 120 defects by 0.2% on average and 3% at most. Harder PAW files at 950 eV changed 115 defects' modes by 0.5% on average and 7% at most. Moving every atom changed three defects' by at most 0.2%. A mode near a band's edge can count as local in one cell and not in another, and one can be missed if it's weakly localised, above all in a gap, or if it lies mostly on a displaced neighbour. Under 1,000 cm⁻¹ HSE06's values, which come from its forces, are now and then rough. ", "definitions": "A local mode here lies outside the perfect crystal's phonon bands (over 1% above their top, or in a gap and 2.5% clear of them), and has at least 30% of its kinetic energy on the light atoms and their neighbours. The defect's other atoms may have modes of their own, which are given apart, and only where they were calculated and lie over 2% above the bands. The point group is that of the atoms within about 3 Å of the defect, to 0.05 Å. Modes that it makes degenerate are given as one, at their mean, since the cell's shape and its k-points can split them, and can lower the point group too. Wavenumbers are harmonic unless they're called anharmonic, and are for each element's commonest isotope. Whether a mode shows in infrared absorption or Raman scattering isn't calculated. A light atom's force constants and own wavenumbers are with every other atom held, along its three principal axes, and aren't lines of a spectrum. Its quartiles are those of the wavenumbers among which its kinetic energy along that axis is shared once all atoms move. Inside the host's bands these are rough, since they rest mostly on the perfect crystal's force constants, and are no sharp lines. A small v is a vacancy.", "notes": ["The partly guessed force constants suggest a further mode above the host's bands, on the defect's other atoms. It wasn't calculated, and may be false."], "structure_in_r²SCAN": {"shape": "One P lies between the sites, with 4 N at 1.50 to 1.72 Å. A 4-fold site of Si is empty, 2.12 Å from the P. A 4-fold site of Si is empty, 1.10 Å from the P. The two empty sites are 3.00 Å apart.", "point_group": "Cs", "atoms_Å": {"P#1": "0.000 0.000 0.000", "N#2": "-1.427 0.470 -0.004", "N#3": "0.907 0.414 -1.401", "N#4": "0.906 0.418 1.400", "N#5": "0.173 -1.712 0.001"}, "largest_force_left_eV/Å": 0.006}, "electrons_in_r²SCAN": {"net_spin_μB": 0, "least_gap_within_one_spin_at_the_k_point_eV": 4.44, "energies_of_other_net_spins_above_it_unrelaxed_eV": {"2 μB": 4.64}}, "top_of_the_host's_phonon_bands_in_r²SCAN": "1121 cm⁻¹, from the force constants of a perfect cell of 168 sites. Those lack the long-range field of the longest longitudinal optical waves, which may lie higher, or in a gap. Without that field a gap among the optical bands can also close, and a mode in it then isn't listed.", "local_modes": [{"r²SCAN_wavenumber_cm⁻¹": 1443, "degeneracy": 1, "lies": "29% above the host's phonon bands", "motion": "It mainly stretches N#2–P#1.", "shares_of_its_kinetic_energy": {"N#2": 0.79, "P#1": 0.16}, "moves_for_a_longest_of_1": {"P#1": "0.29 -0.10 0.00", "N#2": "-0.91 0.41 0.00"}, "changes_of_bonds_with_those_moves": {"P#1–N#2": 1.3}, "isotopes_in_r²SCAN": [{"change": "¹⁵N in place of ¹⁴N at N#2", "wavenumber_cm⁻¹": 1405, "shift_cm⁻¹": -38.1}], "by_method_cm⁻¹": {"r²SCAN": 1443, "HSE06": 1448, "PBEsol": 1424, "RPBE": 1426}, "methods'_range_as_%_of_their_mean": 1.7}, {"r²SCAN_wavenumber_cm⁻¹": 786, "degeneracy": 1, "lies": "in the gap between the host's phonon bands, from 735 to 854 cm⁻¹", "motion": "It's mostly a motion of other atoms, with under a tenth of its kinetic energy on P#1.", "shares_of_its_kinetic_energy": {"N#4": 0.39, "N#5": 0.26, "P#1": 0.05}, "moves_for_a_longest_of_1": {"P#1": "-0.04 -0.15 -0.17", "N#2": "-0.04 -0.06 -0.02", "N#3": "0.02 -0.06 -0.01", "N#4": "0.45 0.17 0.88", "N#5": "-0.41 0.69 0.12"}, "changes_of_bonds_with_those_moves": {"P#1–N#4": 1.19, "P#1–N#5": -0.88}, "by_method_cm⁻¹": {"r²SCAN": 786, "HSE06": 800, "PBEsol": 789, "RPBE": 787}, "methods'_range_as_%_of_their_mean": 1.8}, {"r²SCAN_wavenumber_cm⁻¹": 778, "degeneracy": 1, "lies": "in the gap between the host's phonon bands, from 735 to 854 cm⁻¹, but so near them that the longest longitudinal optical waves, which the cell lacks, may reach it", "motion": "It's mostly a motion of other atoms, with under a tenth of its kinetic energy on P#1.", "shares_of_its_kinetic_energy": {"N#3": 0.46, "N#5": 0.11, "P#1": 0.07, "N#4": 0.05}, "moves_for_a_longest_of_1": {"P#1": "-0.01 -0.10 0.24", "N#2": "-0.02 -0.05 0.03", "N#3": "0.42 0.20 -0.89", "N#4": "-0.15 -0.10 -0.28", "N#5": "-0.26 0.39 -0.16"}, "changes_of_bonds_with_those_moves": {"P#1–N#3": 1.22, "P#1–N#4": -0.5, "P#1–N#5": -0.51}, "isotopes_in_r²SCAN": [{"change": "¹⁵N in place of ¹⁴N at N#3", "wavenumber_cm⁻¹": 765, "shift_cm⁻¹": -12.6}], "by_method_cm⁻¹": {"r²SCAN": 778, "HSE06": 793, "PBEsol": 782, "RPBE": 780}, "methods'_range_as_%_of_their_mean": 1.9}], "light_atoms_in_r²SCAN": [{"atom": "P#1", "neighbours_Å": {"N#2": 1.502, "N#3": 1.719, "N#4": 1.719, "N#5": 1.721}, "principal_axes": [{"axis": "-0.94 0.35 0.00", "force_constant_eV/Å²": 77.9, "own_wavenumber_cm⁻¹": 827, "quartiles_cm⁻¹": [370, 750, 920]}, {"axis": "0.00 0.00 1.00", "force_constant_eV/Å²": 34.6, "own_wavenumber_cm⁻¹": 551, "quartiles_cm⁻¹": [350, 540, 630]}, {"axis": "0.35 0.94 0.00", "force_constant_eV/Å²": 26.0, "own_wavenumber_cm⁻¹": 477, "quartiles_cm⁻¹": [220, 380, 630]}]}], "bonds_by_method_Å": {"P#1–N#2": {"r²SCAN": 1.502, "HSE06": 1.502, "PBEsol": 1.51, "RPBE": 1.511}}, "host_crystal": {"primitive_cell_Å": ["0.0000 0.0000 -2.9061", "3.8027 -6.5865 0.0000", "-7.6055 0.0000 0.0000"], "supercell_matrices": {"84 sites": [[2, 1, 0], [2, -1, -1], [-2, 0, -1]]}}, "run_times": ["r²SCAN relaxation, force constants and local modes, in VASP, in the small cell (83 atoms): 4,232 s on 16 vCPUs (AMD EPYC).", "HSE06 relaxation and displacements, in VASP, in the small cell (83 atoms): 1,604 s on 16 vCPUs (AMD EPYC).", "PBEsol relaxation and displacements, in VASP, in the small cell (83 atoms): 283 s on 16 vCPUs (Intel Xeon).", "RPBE relaxation and displacements, in VASP, in the small cell (83 atoms): 374 s on 16 vCPUs (Intel Xeon).", "r²SCAN single point at another spin, in VASP, in the small cell (83 atoms): 150 s on 16 vCPUs (AMD EPYC)."]}